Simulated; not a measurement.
{"film": "amorphous In–Ga oxide (In:Ga = 2:1)", "defect": "one added F", "series": "Added F atoms in amorphous In–Ga oxide (In:Ga = 2:1), from site to site", "method": "Plane-wave PAW DFT in our DFT code, at the one k-point (¼, ¼, ¼) and at the film's own fixed lattice. r²SCAN found the structures, with the middle of a smooth cutoff at 330 eV in the searches and then at 540 eV. HSE06, DD-PBE0 and HISS are single points at those structures, at 510 eV. DD-PBE0 has 1/ε∞ = 0.259 of exact exchange, by the film's calculated ε∞, and HISS is a double range-separated hybrid. An even number of electrons was relaxed without spin, and then tested for a lower magnetic state in r²SCAN, but not in the hybrids. \"HSE06, relaxed\" is no single point, but has each structure converged again in HSE06. At each charge DFT relaxed starting structures about the site. Where a first round of those gave a form of the wanted sort, with an even number of electrons, a learned potential proposed more. The lowest form of that sort was taken, which needn't be the lowest in the cell. Where hops were searched, it then settled, step by step, into any lower minimum that it reaches with its charge kept, either over less than 0.2 eV or, if that minimum is no hop away, by a way no higher than its lowest hop. The film wasn't annealed about it. Only the ion F⁻ was searched, between the film's atoms or in the place of an O that it pushes out. The first starts lay within about 3.5 Å of the chosen O, and were followed wherever they relaxed to. A hop moves the defect by over 1.5 Å, or changes which anions are bonded to each other. It keeps its charge all the way, and in r²SCAN has a barrier back of at least 0.15 eV. Ways on which the charge leaves for a band weren't aimed at, and don't count. A move of under 2.5 Å counts only if the ion both loses a metal and gains one. Changing places with an O was hardly searched. A hop may only cross the void that it's in, and leaving that can take several times as much, so the lowest doesn't show how mobile it is. A hop's barrier is r²SCAN's highest saddle over the start, with no zero-point energy or correction for images. Where it has several, those within 0.1 eV of that one were tested too, and some lower ones, as where its prefactor is large. Its rate adds the waiting time over any of them that lengthens the wait by a quarter or more in some method. An untested one may still be the slowest. A rate is along that one way, and counts no time in any minimum but the start. A hop's end may fall further. A single hop may be undone, so these aren't the activation energies of diffusion. Climbing-image nudged elastic bands (NEBs) ran towards the likeliest neighbouring minima. A saddle was sought at each hump, and any that converged was relaxed down both sides, until saddles, or NEBs with no hump, joined the two ends, or a few rounds had run. The lowest hops found are given, with each sort of end in turn. Rates are from harmonic transition-state theory with quantum modes and no thermal expansion, times Skodje and Truhlar's tunnelling factor for a parabolic barrier. A prefactor is one saddle's rate divided by exp(−barrier/kT), so it includes the zero-point energy, which the barrier leaves out. Every method's rate has r²SCAN's prefactor, in which any other mode within 15 cm⁻¹ of zero counts as 15. The modes are the whole cell's, at the lower cutoff. Structures and charges are r²SCAN's. A way that was still unjoined after a few rounds of NEBs was dropped, unless those put it under every joined hop, in which case more were run. In, Ga and Zn count as bonded to O, F or N within 2.65, 2.35 and 2.5 Å, and to Cl within 0.35 more. Two anions are bonded within 2.1 Å, or 2.3 with Cl. A metal's count of O leaves out an added O₂. Its bond to O is broken or made if it passes that length by 0.15 Å on both sides.", "film's_making": "The film is modelled by 8 cubic, periodic and stoichiometric cells of 180 atoms, with no surface and no hydrogen of their own. A learned potential cooled each from a melt, at 10 K/ps from 1,900 to 700 K, at no pressure. r²SCAN relaxed the cells to zero pressure, though a cube keeps a shear stress of about 1 GPa, and aged them: it put a vacancy (neutral, and +2) or a proton at each O, or a hydride beside each metal atom, relaxed, undid that and relaxed again, and kept any form that was over 0.04 eV lower with no O–O or metal–metal bond. A wider search can still find lower ones. A sputtered or ALD film isn't made so, and its structure may differ.", "known_errors": "At 14 sites of seven such defects in two compositions, r²SCAN's search was repeated with about twice the starts and paths. Two, of F and Cl in an O's place, found lower starts and hadn't ended. Of the others' 14 lowest barriers, eight stayed within 0.05 eV, and six fell, by 3 to 23%, so a lower hop is often missed. Converged again in cells four times as large, in r²SCAN at the lower cutoff, 13 barriers moved by 0.06 eV (root mean square; 4% of their mean), and one of them by about 20%. Another, which moves 26 atoms, didn't converge there. At the same structures, 94 r²SCAN barriers, none of them O₂'s, differed in VASP by 0.05 eV (root mean square; 4% of their mean), and the oxide ion's by 9%. Against the RPA at the same structures, 131 barriers of F, Cl, N₂ and the oxide ion differed by 8% in r²SCAN, 4% in HSE06, 5% in DD-PBE0 and 14% in HISS (root mean squares, over their mean of 1.3 eV). These defects' prefactors weren't tested, and nor was the harmonic approximation.", "lab_check": "We know of no measured barrier or rate that is surely this defect's, so these values are unchecked.", "cell": {"atoms": "In48 Ga24 O108", "side_Å": 13.21, "film's_density_g/cm³": 6.44}, "site": "cell 7, site 164, an O that was chosen at random, apart from its cell's others", "charges": [{"charge": "−1", "start": {"it_is": "a fluoride ion", "its_anions": [{"atom": "F", "its_metals_(and_how_many_O_each_has)": "Ga at 1.98 Å (4 O), In at 2.26 Å (6 O)", "Bader_charge_e": -0.8}]}, "search": "63 relaxations at neighbouring places, 32 NEBs and 43 saddles, some of which may be the same", "hops": [{"hop": "F moves to another place", "its_move_Å": 2.02, "its_metals": {"kept": "In", "lost": "Ga", "gained": "In2"}, "saddles_on_the_way": 1, "film's_change": {"furthest_move": "F by 2.02 Å", "move_over_0.5_Å": "1 F, 5 O and 2 In", "bonds_broken": "3 In–O", "bonds_made": "3 In–O"}, "saddle": {"its_unstable_mode_moves_most": "F", "its_anions": [{"atom": "F", "its_metals_(and_how_many_O_each_has)": "In at 2.09 Å (5 O), In at 2.34 Å (4 O)", "Bader_charge_e": -0.8}], "atoms_within_3.5_Å_of_the_moving_F_xyz": "F 0.00 0.00 0.00; In -1.14 1.63 0.67; In -1.67 -1.45 -0.77; O 2.50 -0.72 0.09; O -2.58 0.34 -0.36; O -1.06 -2.33 1.01; Ga 2.50 0.28 -1.46; O -0.02 2.93 -0.52; O 1.87 1.48 1.90; O -0.65 -1.68 -2.50; In 0.96 -2.88 0.85; O -1.74 0.72 2.57; O 1.41 0.97 -2.83; In 2.48 -0.49 2.21; O 0.98 -1.71 2.84; In -1.11 -1.33 2.99", "imaginary_wavenumber_cm⁻¹": 38}, "end": {"it_is": "a fluoride ion", "its_anions": [{"atom": "F", "its_metals_(and_how_many_O_each_has)": "In at 2.09 Å (5 O), In at 2.40 Å (6 O), In at 2.41 Å (4 O)", "Bader_charge_e": -0.8}]}, "end_over_the_start_eV": {"r²SCAN": 0.12, "HSE06": -0.12, "DD-PBE0": -0.15, "HISS": -0.5, "HSE06, relaxed": -0.11}, "barrier_eV": {"r²SCAN": 0.29, "HSE06": 0.1, "DD-PBE0": 0.09, "HSE06, relaxed": 0.13}, "barrier's_range_across_methods": {"eV": 0.43, "percent_of_their_mean": 464}, "repeats": [{"method": "Exact exchange with RPA correlation in our DFT code, on r²SCAN's orbitals, with a screening cutoff of 200 eV and at the same k-point and structures. The program warns of so coarse a mesh, but in one InGaZnO₄ cell a 2×2×2 one moved a level and two barriers of vacancies or H by under 0.01 eV (about 1% of a barrier).", "barrier_eV": 0.13}], "zero-point_change_eV": 0.07, "rates": {"100 °C": {"prefactor_THz": 0.38, "log10_of_the_rate_per_second": {"r²SCAN": 7.7, "HSE06": 10.2, "DD-PBE0": 10.4, "HSE06, relaxed": 9.8}, "range_in_decades": 2.7}, "250 °C": {"prefactor_THz": 0.57, "log10_of_the_rate_per_second": {"r²SCAN": 9.0, "HSE06": 10.8, "HSE06, relaxed": 10.5}, "range_in_decades": 1.8}, "400 °C": {"prefactor_THz": 0.67, "log10_of_the_rate_per_second": {"r²SCAN": 9.7, "HSE06, relaxed": 10.8}, "range_in_decades": 1.2}}, "notes": ["No rate is given where the highest saddle counted, with its zero-point energy, is under 2kT, or where it would pass kT/h, as the theory then fails."]}, {"hop": "F moves to another place", "its_move_Å": 6.03, "its_metals": {"kept": "none", "lost": "InGa", "gained": "In2Ga"}, "saddles_on_the_way": 2, "film's_change": {"furthest_move": "F by 6.03 Å", "move_over_0.5_Å": "1 F, 1 O and 1 In", "bonds_broken": "3 In–O", "bonds_made": "1 In–O"}, "saddle": {"its_unstable_mode_moves_most": "F", "its_anions": [{"atom": "F", "its_metals_(and_how_many_O_each_has)": "In at 2.13 Å (4 O), In at 2.35 Å (6 O)", "Bader_charge_e": -0.8}], "atoms_within_3.5_Å_of_the_moving_F_xyz": "F 0.00 0.00 0.00; In 1.70 -0.18 -1.27; In -1.63 -1.18 -1.21; O 0.51 -1.85 -1.46; O -2.26 -0.25 0.81; O -0.61 2.48 0.43; O 2.35 1.06 0.49; Ga -2.23 1.59 0.28; O 0.68 0.18 2.66; In -0.95 -1.46 2.17; O 1.07 1.58 -2.22; O -2.35 0.85 -1.63; Ga 0.40 2.86 -1.05; Ga 2.42 0.02 2.04; O -1.54 -2.80 0.36; In 0.46 2.43 2.17; O 0.77 -2.81 1.92", "imaginary_wavenumber_cm⁻¹": 73}, "end": {"it_is": "a fluoride ion", "its_anions": [{"atom": "F", "its_metals_(and_how_many_O_each_has)": "Ga at 2.21 Å (4 O), In at 2.26 Å (5 O), In at 2.27 Å (4 O)", "Bader_charge_e": -0.8}]}, "end_over_the_start_eV": {"r²SCAN": 0.6, "HSE06": 0.5, "DD-PBE0": 0.49, "HISS": 0.37, "HSE06, relaxed": 0.46}, "barrier_eV": {"r²SCAN": 1.22, "HSE06": 1.16, "DD-PBE0": 1.16, "HISS": 1.09, "HSE06, relaxed": 1.17}, "barrier's_range_across_methods": {"eV": 0.13, "percent_of_their_mean": 11}, "zero-point_change_eV": 0.04, "rates": {"100 °C": {"prefactor_THz": 1.1, "log10_of_the_rate_per_second": {"r²SCAN": -4.4, "HSE06": -3.7, "DD-PBE0": -3.6, "HISS": -2.7, "HSE06, relaxed": -3.8}, "range_in_decades": 1.7}, "250 °C": {"prefactor_THz": 1.3, "log10_of_the_rate_per_second": {"r²SCAN": 0.4, "HSE06": 0.9, "DD-PBE0": 1.0, "HISS": 1.6, "HSE06, relaxed": 0.8}, "range_in_decades": 1.2}, "400 °C": {"prefactor_THz": 1.4, "log10_of_the_rate_per_second": {"r²SCAN": 3.0, "HSE06": 3.5, "DD-PBE0": 3.5, "HISS": 4.0, "HSE06, relaxed": 3.4}, "range_in_decades": 0.9}}}], "barriers_of_the_other_hops_that_were_found,_in_r²SCAN_at_the_lower_cutoff_eV": [1.69, 2.14, 2.42, 2.56, 2.59], "notes": ["While its hops were searched, it settled 0.11 eV under the first search's lowest form, in r²SCAN, and they start from there."]}], "note_on_the_runs": "A run of rough relaxations has up to four, with the time of all and the steps of the longest.", "run_times": ["rough r²SCAN relaxations of a search, in our DFT code, 18 runs (181 atoms): 193 to 1,533 s each on 4 vCPUs (AMD EPYC, Intel Xeon).", "rough r²SCAN bands, with their saddles and descents, in our DFT code, 32 runs (181 atoms): 260 to 6,517 s each on 4 vCPUs (AMD EPYC, Intel Xeon).", "r²SCAN saddle search and single point, in our DFT code, 2 runs (181 atoms): 885 to 1,083 s each on 8 vCPUs (Intel Xeon).", "single points in HSE06, DD-PBE0, HISS, with the search for lower states, in our DFT code, 4 runs (181 atoms): 45 to 80 s each on one H100.", "HSE06 saddle search and single point, in our DFT code, 2 runs (181 atoms): 30 to 41 s each on one H100.", "r²SCAN relaxation and single point, in our DFT code, 2 runs (181 atoms): 218 to 890 s each on 8 vCPUs (AMD EPYC, Intel Xeon).", "HSE06 relaxation and single point, in our DFT code, 2 runs (181 atoms): 23 to 37 s each on one H100.", "the whole cell's rough r²SCAN force constants, by finite differences, in our DFT code, 3 runs (181 atoms): 234 to 268 s each on one H100.", "single point with r²SCAN, then the RPA, in our DFT code, 2 runs (181 atoms): 329 to 330 s each on one H100."]}